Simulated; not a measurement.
{"material": "I-42m Zr₃GeO₈(101) on Pnna BiTaO₄(010)", "family": "junctions of semiconductors and insulators", "design": {"substrate": "BiTaO4", "film": "Zr3GeO8", "fit": 1}, "method": "One abrupt interface between two stoichiometric slabs in vacuum, at 0 K, with the film strained to the substrate. Indices are on the axes of each space group's standard setting. Each crystal was relaxed beforehand in r²SCAN+rVV10 in VASP. The learned potential PET-MAD ranked its faces and endings, and with D3 chose the arrangement, and but for magnetic metals and some other magnets set the film's thinning and inner displacements and each slab's far face, which DFT holds as they are. r²SCAN+rVV10 in our DFT code (PAW, 480 eV, dipole correction) relaxed up to 6 Å on each side of the interface, and the same atoms of each slab alone, for up to three pairs of endings. The values are those of the pair with the highest work of separation less the cost of its two cuts, which is the potential's less what the bare slabs gain in DFT. Band edges are those of the unstrained bulk crystals in HSE06, plus any spin–orbit shift from r²SCAN in VASP, lined up by the atoms' potentials in each slab's middle, and followed to the interface along any field there.", "check_against_measurements": {"summary": "The valence offsets were compared with published measurements on 103 pairs, whatever face was measured, and the conduction offsets on 40, many of them derived from measured gaps. They were 0.91 and 0.93 eV off (root mean square). Half of the valence offsets were within 0.38 eV, but 19 missed by over 1 eV, and the worst by 3.9 eV. Sorted afterwards, those with a face that is said to be made neutral by a partly filled plane, or with a warning of a field, did no better than predicting no change, and those with a gap of over 6 eV were about 1.2 eV off. The work and the dipole are unchecked. About a fifth of the library was added after this comparison: most of its magnets, ordered alloys and semimetals, every crystal of over 24 atoms, and those with Pr, Nd or a noble gas.", "properties": {"valence offset": {"bar": "missed, with a mean error in a change of 0.92 eV, against a bar of 0.35 and 1.76 for predicting no change", "least_change_taken_as_resolved": "0.95 eV"}, "conduction offset": {"bar": "missed, with a mean error in a change of 0.70 eV, against a bar of 0.35 and 1.42 for predicting no change", "least_change_taken_as_resolved": "0.95 eV"}}}, "known_limit": "Our DFT code often warns that a k-mesh, which is shifted off Γ, lacks the crystal's symmetry. For 107 bulk crystals with that warning, the HSE06 gaps were within 0.1 eV of VASP's. Its effect on the slabs is untested.", "warnings": ["Nothing tests how far the two crystals would react in time, or whether this interface could be grown. Other faces, endings or oxygen contents can give very different values."], "caution": "Some of these results are doubtful; see the notes after them.", "substrate": {"formula": "BiTaO4", "space_group": "Pnna", "lattice_lengths_A": [5.634, 11.756, 4.963], "face": "(010)", "cells_in_the_ending": 1, "outer_planes_before_relaxing": "Bi, O₂ at 1.1 Å, O₂ at 2.3 Å, Ta₂ at 2.9 Å (the cut goes through a plane of Bi₂, and leaves it partly filled, with Bi)", "on_the_relaxed_bare_face": "each element's outermost atom lies at a depth of 0.0 Å for Bi, 0.4 Å for O and 2.2 Å for Ta", "hse06_gap_eV": 4.21, "r2scan_rvv10_gap_without_spin_orbit_coupling_eV": 3.47, "spin_orbit_coupling_included": true, "bare_ionisation_energy_eV": 5.96, "bare_electron_affinity_eV": 1.75}, "film": {"formula": "Zr3GeO8", "space_group": "I-42m", "lattice_lengths_A": [5.009, 5.009, 10.454], "face": "(101)", "cells_in_the_ending": 1, "outer_planes_before_relaxing": "ZrO, O₂ at 0.8 Å, Ge at 1.4 Å, O₂ at 2.0 Å", "on_the_relaxed_bare_face": "each element's outermost atom lies at a depth of 0.0 Å for O, 0.6 Å for Zr and 1.2 Å for Ge", "note": "The lattice lengths are the unstrained crystal's, and the bare levels the strained film's.", "hse06_gap_eV": 5.72, "r2scan_rvv10_gap_without_spin_orbit_coupling_eV": 4.58, "spin_orbit_coupling_included": true, "bare_ionisation_energy_eV": 7.31, "bare_electron_affinity_eV": 1.59}, "fit": "2 cells of Zr₃GeO₈(101) on 2 of BiTaO₄(010), with [010] along [001], in 55.9 Å² and 192 atoms; the film is strained by −0.9% and −2.8% in the plane and +2.2% along its normal", "values": {"valence_offset_eV": -0.56, "conduction_offset_eV": 0.95, "work_of_separation_J_per_m2": 1.26, "shortest_distance_across_A": 2.07, "interface_dipole_eV": 0.79, "alignment": "straddling (type I), with the lower conduction edge in BiTaO₄ and the higher valence edge in BiTaO₄"}, "standard_errors": {}, "definitions": {"valence_offset_eV": "The film's valence edge less the substrate's.", "conduction_offset_eV": "The film's conduction edge less the substrate's.", "work_of_separation_J_per_m2": "The energy to part the interface into two relaxed slabs, with the film still strained.", "shortest_distance_across_A": "The shortest distance between an atom of the substrate and one of the film.", "interface_dipole_eV": "How far joining raises the film's levels against the substrate's, from where a common vacuum level puts them."}, "search": ["the learned potential PET-MAD, with D3's dispersion, relaxed 96 placings of 3 pairs of endings, and has a work of separation of 1.30 J/m² for this one", "BiTaO₄ ends, before relaxing and in one cell of its face, in Bi, O₂ at 1.1 Å, O₂ at 2.3 Å, Ta₂ at 2.9 Å (the cut goes through a plane of Bi₂, and leaves it partly filled, with Bi)", "Zr₃GeO₈ ends, before relaxing and in one cell of its face, in ZrO, O₂ at 0.8 Å, Ge at 1.4 Å, O₂ at 2.0 Å"], "other_endings": ["in the same DFT with Zr₃GeO₈ ending in O, ZrO at 0.6 Å, ZrO at 1.5 Å, O at 1.8 Å (the cut goes through a plane of O₂, and leaves it partly filled, with O), which ranks 0.17 J/m² behind: valence offset −0.23 eV, conduction offset +1.27 eV, dipole +2.37 eV and work of separation 1.27 J/m², with a bare ionisation energy of 8.56 eV for Zr₃GeO₈ and Zr–O nearest across (its joined cell's furthest atom, of Bi, moved 0.90 Å)", "in the same DFT with Zr₃GeO₈ ending in ZrO, O at 0.3 Å, ZrO at 1.2 Å, O₂ at 1.8 Å, which ranks 0.21 J/m² behind: valence offset −0.69 eV, conduction offset +0.81 eV, dipole +0.82 eV and work of separation 1.07 J/m², with a bare ionisation energy of 7.47 eV for Zr₃GeO₈ and Zr–O nearest across (its joined cell's furthest atom, of Bi, moved 1.05 Å)"], "bonding": "shortest distance across 2.07 Å (Zr–O, the film's atom first); contacts within 1.17 times their covalent radii and 0.7 Å of both atoms' shortest: Zr–O 3.6 per nm² at 2.07–2.09 Å, O–Bi 3.6 per nm² at 2.18–2.42 Å", "structure": {"cell_A": [[4.963, 0.0, 0.0], [0.0, 11.268, 0.0], [0.0, 0.0, 56.0]], "symbols": "Bi O O O O Ta Ta O O O O Bi Bi O O O O Ta Ta O O O O Bi Bi O O O O Ta Ta O O O O Bi Bi O O O O Ta Ta O O O O Bi Bi O O O O Ta Ta O O O O Bi Bi O O O O Ta Ta O O O O Bi Bi O O O O Ta Ta O O O O Bi Bi O O O O Ta Ta O O O O Bi O Zr O O Zr O O Ge O O Zr O O Zr O O Zr O O Ge O O Zr O O Zr O O Zr O O Ge O O Zr O O Zr O O Zr O O Ge O O Zr O O Zr O O Zr O O Ge O O Zr O O Zr O O Zr O O Ge O O Zr O O Zr O O Zr O O Ge O O Zr O O Zr O O Zr O O Ge O O Zr O", "substrate_atoms": 96, "positions_from_the_learned_potential_A": [[3.58, 4.12, 7.18], [0.3, 5.0, 7.9], [4.35, 2.3, 7.76], [2.44, 0.7, 9.01], [2.58, 3.68, 8.98], [3.71, 1.94, 9.56], [1.13, 4.87, 9.64], [4.94, 0.69, 10.32], [0.06, 3.45, 10.27], [2.02, 5.13, 11.43], [2.87, 2.34, 11.33], [3.6, 4.23, 12.52], [1.36, 1.41, 12.52], [2.92, 0.49, 13.67], [2.04, 3.31, 13.67], [4.93, 4.84, 14.82], [0.04, 2.02, 14.82], [1.24, 3.58, 15.46], [3.72, 0.76, 15.46], [2.52, 4.84, 16.11], [2.45, 2.02, 16.11], [4.52, 0.49, 17.26], [0.44, 3.31, 17.26], [3.84, 4.23, 18.4], [1.12, 1.41, 18.4], [0.44, 5.14, 19.55], [4.52, 2.33, 19.55], [2.45, 0.79, 20.7], [2.52, 3.61, 20.7], [3.72, 2.05, 21.34], [1.24, 4.87, 21.34], [0.04, 0.79, 21.99], [4.93, 3.61, 21.99], [2.04, 5.14, 23.14], [2.92, 2.33, 23.14], [3.6, 4.23, 24.28], [1.36, 1.41, 24.28], [2.99, 0.55, 25.38], [1.99, 3.35, 25.45], [4.74, 4.53, 26.63], [0.26, 1.74, 27.02], [1.32, 3.54, 27.33], [3.7, 0.6, 27.24], [2.27, 5.13, 27.7], [2.7, 2.15, 27.71], [4.12, 0.11, 29.08], [1.12, 3.44, 29.31], [1.11, 0.86, 29.39], [3.58, 9.75, 7.18], [0.3, 10.63, 7.9], [4.35, 7.93, 7.76], [2.44, 6.33, 9.01], [2.58, 9.31, 8.98], [3.71, 7.57, 9.56], [1.13, 10.5, 9.64], [4.94, 6.33, 10.32], [0.06, 9.09, 10.27], [2.02, 10.76, 11.43], [2.87, 7.98, 11.33], [3.6, 9.86, 12.52], [1.36, 7.04, 12.52], [2.92, 6.13, 13.67], [2.04, 8.94, 13.67], [4.93, 10.47, 14.82], [0.04, 7.66, 14.82], [1.24, 9.22, 15.46], [3.72, 6.4, 15.46], [2.52, 10.47, 16.11], [2.45, 7.66, 16.11], [4.52, 6.13, 17.26], [0.44, 8.94, 17.26], [3.84, 9.86, 18.4], [1.12, 7.04, 18.4], [0.44, 10.78, 19.55], [4.52, 7.96, 19.55], [2.45, 6.43, 20.7], [2.52, 9.24, 20.7], [3.72, 7.69, 21.34], [1.24, 10.5, 21.34], [0.04, 6.43, 21.99], [4.93, 9.24, 21.99], [2.04, 10.78, 23.14], [2.92, 7.96, 23.14], [3.6, 9.86, 24.28], [1.36, 7.04, 24.28], [3.02, 6.16, 25.31], [1.99, 9.03, 25.45], [4.63, 10.17, 26.63], [0.17, 7.5, 26.49], [1.16, 9.08, 27.25], [3.87, 6.24, 27.18], [2.03, 10.71, 27.78], [2.61, 7.75, 27.77], [4.63, 6.13, 28.85], [0.51, 8.7, 29.18], [1.69, 6.65, 29.55], [2.92, 2.82, 48.82], [4.09, 4.27, 48.13], [3.42, 6.09, 48.43], [0.74, 5.64, 47.42], [1.98, 1.82, 47.37], [0.33, 3.04, 46.92], [2.93, 4.04, 46.5], [1.78, 5.33, 46.05], [2.92, 6.52, 45.48], [2.86, 1.68, 45.43], [4.42, 2.91, 44.98], [0.76, 4.78, 44.73], [3.38, 4.36, 43.94], [4.35, 6.24, 43.77], [0.88, 2.47, 43.58], [3.29, 2.02, 42.83], [1.94, 3.91, 42.59], [0.38, 5.16, 42.16], [2.95, 5.99, 42.04], [4.35, 1.63, 41.47], [0.47, 2.91, 40.89], [2.87, 3.74, 40.77], [4.42, 4.99, 40.34], [3.29, 1.24, 40.1], [3.37, 6.45, 39.35], [1.89, 2.68, 39.16], [0.89, 4.55, 38.96], [3.29, 4.12, 38.22], [1.94, 6.01, 37.97], [2.86, 1.63, 37.54], [0.47, 2.46, 37.42], [4.35, 3.74, 36.85], [0.46, 5.01, 36.25], [2.87, 5.84, 36.11], [1.93, 1.45, 35.73], [3.24, 3.3, 35.55], [0.87, 2.91, 34.67], [1.91, 4.76, 34.54], [0.91, 6.62, 34.28], [3.28, 6.18, 33.45], [4.41, 2.36, 33.3], [2.91, 3.67, 33.05], [0.55, 4.53, 32.55], [4.25, 5.68, 32.06], [2.76, 1.51, 31.63], [0.28, 2.15, 31.54], [1.85, 3.39, 31.26], [3.12, 5.06, 30.87], [0.44, 8.46, 48.82], [1.61, 9.91, 48.13], [0.94, 0.46, 48.43], [3.22, 0.01, 47.42], [4.46, 7.46, 47.37], [2.81, 8.68, 46.92], [0.45, 9.68, 46.5], [4.26, 10.96, 46.05], [0.44, 0.89, 45.48], [0.38, 7.32, 45.43], [1.94, 8.54, 44.98], [3.24, 10.42, 44.73], [0.9, 9.99, 43.94], [1.87, 0.61, 43.77], [3.37, 8.1, 43.58], [0.81, 7.65, 42.83], [4.42, 9.54, 42.59], [2.86, 10.79, 42.16], [0.47, 0.35, 42.04], [1.87, 7.27, 41.47], [2.95, 8.54, 40.89], [0.38, 9.37, 40.77], [1.94, 10.62, 40.34], [0.8, 6.88, 40.1], [0.89, 0.82, 39.35], [4.37, 8.32, 39.16], [3.37, 10.18, 38.96], [0.81, 9.76, 38.22], [4.42, 0.38, 37.97], [0.38, 7.26, 37.54], [2.95, 8.09, 37.42], [1.87, 9.37, 36.85], [2.93, 10.64, 36.24], [0.35, 0.21, 36.15], [4.47, 7.08, 35.71], [0.73, 8.95, 35.56], [3.33, 8.49, 34.7], [4.38, 10.33, 34.56], [3.33, 0.93, 34.29], [0.82, 0.45, 33.66], [2.06, 8.0, 33.19], [0.43, 9.15, 32.96], [3.14, 10.14, 32.69], [1.95, 0.13, 32.36], [0.34, 7.03, 31.51], [2.83, 8.06, 31.25], [4.61, 9.02, 31.05], [1.01, 10.68, 31.03]], "relaxed_positions_A": [[3.58, 4.12, 7.18], [0.3, 5.0, 7.9], [4.35, 2.3, 7.76], [2.44, 0.7, 9.01], [2.58, 3.68, 8.98], [3.71, 1.94, 9.56], [1.13, 4.87, 9.64], [4.94, 0.69, 10.32], [0.06, 3.45, 10.27], [2.02, 5.13, 11.43], [2.87, 2.34, 11.33], [3.6, 4.23, 12.52], [1.36, 1.41, 12.52], [2.92, 0.49, 13.67], [2.04, 3.31, 13.67], [4.93, 4.84, 14.82], [0.04, 2.02, 14.82], [1.24, 3.58, 15.46], [3.72, 0.76, 15.46], [2.52, 4.84, 16.11], [2.45, 2.02, 16.11], [4.52, 0.49, 17.26], [0.44, 3.31, 17.26], [3.84, 4.23, 18.4], [1.12, 1.41, 18.4], [0.44, 5.14, 19.55], [4.52, 2.33, 19.55], [2.45, 0.79, 20.7], [2.52, 3.61, 20.7], [3.72, 2.05, 21.34], [1.24, 4.87, 21.34], [0.04, 0.79, 21.99], [4.93, 3.61, 21.99], [2.04, 5.14, 23.14], [2.92, 2.33, 23.14], [3.6, 4.23, 24.28], [1.36, 1.41, 24.28], [2.99, 0.54, 25.38], [1.97, 3.34, 25.45], [4.72, 4.52, 26.63], [0.23, 1.74, 27.07], [1.32, 3.53, 27.35], [3.68, 0.57, 27.25], [2.25, 5.14, 27.67], [2.68, 2.14, 27.71], [4.11, 0.09, 29.11], [1.14, 3.49, 29.33], [1.08, 0.85, 29.4], [3.58, 9.75, 7.18], [0.3, 10.63, 7.9], [4.35, 7.93, 7.76], [2.44, 6.33, 9.01], [2.58, 9.31, 8.98], [3.71, 7.57, 9.56], [1.13, 10.5, 9.64], [4.94, 6.33, 10.32], [0.06, 9.09, 10.27], [2.02, 10.76, 11.43], [2.87, 7.98, 11.33], [3.6, 9.86, 12.52], [1.36, 7.04, 12.52], [2.92, 6.13, 13.67], [2.04, 8.94, 13.67], [4.93, 10.47, 14.82], [0.04, 7.66, 14.82], [1.24, 9.22, 15.46], [3.72, 6.4, 15.46], [2.52, 10.47, 16.11], [2.45, 7.66, 16.11], [4.52, 6.13, 17.26], [0.44, 8.94, 17.26], [3.84, 9.86, 18.4], [1.12, 7.04, 18.4], [0.44, 10.78, 19.55], [4.52, 7.96, 19.55], [2.45, 6.43, 20.7], [2.52, 9.24, 20.7], [3.72, 7.69, 21.34], [1.24, 10.5, 21.34], [0.04, 6.43, 21.99], [4.93, 9.24, 21.99], [2.04, 10.78, 23.14], [2.92, 7.96, 23.14], [3.6, 9.86, 24.28], [1.36, 7.04, 24.28], [3.03, 6.17, 25.3], [1.99, 9.03, 25.46], [4.63, 10.17, 26.64], [0.16, 7.5, 26.5], [1.16, 9.07, 27.26], [3.87, 6.22, 27.17], [2.02, 10.71, 27.8], [2.6, 7.74, 27.77], [4.61, 6.12, 28.86], [0.52, 8.7, 29.19], [1.67, 6.64, 29.55], [2.93, 2.82, 48.83], [4.09, 4.27, 48.14], [3.43, 6.09, 48.43], [0.74, 5.64, 47.43], [1.98, 1.82, 47.38], [0.33, 3.04, 46.93], [2.93, 4.04, 46.51], [1.78, 5.33, 46.06], [2.92, 6.52, 45.49], [2.86, 1.68, 45.44], [4.43, 2.9, 44.99], [0.76, 4.78, 44.74], [3.38, 4.35, 43.94], [4.36, 6.23, 43.77], [0.89, 2.46, 43.59], [3.29, 2.01, 42.84], [1.94, 3.9, 42.6], [0.38, 5.15, 42.17], [2.95, 5.98, 42.05], [4.35, 1.63, 41.48], [0.47, 2.9, 40.9], [2.87, 3.73, 40.78], [4.42, 4.99, 40.35], [3.29, 1.24, 40.11], [3.37, 6.45, 39.36], [1.89, 2.68, 39.17], [0.89, 4.55, 38.97], [3.29, 4.12, 38.22], [1.94, 6.01, 37.98], [2.87, 1.62, 37.55], [0.47, 2.45, 37.43], [4.35, 3.73, 36.86], [0.47, 5.01, 36.27], [2.88, 5.84, 36.13], [1.93, 1.44, 35.73], [3.24, 3.3, 35.57], [0.86, 2.9, 34.68], [1.91, 4.75, 34.55], [0.92, 6.61, 34.29], [3.3, 6.18, 33.47], [4.42, 2.34, 33.3], [2.93, 3.66, 33.07], [0.56, 4.52, 32.57], [4.26, 5.68, 32.07], [2.79, 1.5, 31.65], [0.31, 2.13, 31.55], [1.87, 3.39, 31.27], [3.15, 5.03, 30.89], [0.44, 8.45, 48.83], [1.61, 9.9, 48.14], [0.94, 0.45, 48.43], [3.22, 0.0, 47.43], [4.46, 7.45, 47.38], [2.81, 8.67, 46.93], [0.45, 9.67, 46.51], [4.26, 10.96, 46.06], [0.44, 0.89, 45.49], [0.38, 7.31, 45.44], [1.94, 8.54, 44.99], [3.24, 10.41, 44.74], [0.9, 9.99, 43.94], [1.87, 0.6, 43.77], [3.37, 8.1, 43.59], [0.81, 7.65, 42.84], [4.42, 9.54, 42.6], [2.87, 10.79, 42.17], [0.47, 0.35, 42.05], [1.87, 7.26, 41.48], [2.95, 8.54, 40.9], [0.39, 9.37, 40.78], [1.94, 10.62, 40.35], [0.81, 6.87, 40.11], [0.89, 0.81, 39.36], [4.37, 8.31, 39.17], [3.38, 10.18, 38.97], [0.81, 9.75, 38.22], [4.42, 0.37, 37.98], [0.38, 7.26, 37.55], [2.95, 8.09, 37.43], [1.87, 9.37, 36.86], [2.94, 10.63, 36.26], [0.36, 0.2, 36.16], [4.48, 7.07, 35.71], [0.75, 8.95, 35.56], [3.33, 8.48, 34.72], [4.39, 10.33, 34.56], [3.33, 0.93, 34.3], [0.83, 0.45, 33.68], [2.06, 8.0, 33.21], [0.43, 9.15, 32.96], [3.14, 10.14, 32.72], [1.96, 0.12, 32.36], [0.33, 7.04, 31.53], [2.83, 8.05, 31.28], [4.6, 9.03, 31.05], [1.02, 10.67, 31.04]], "largest_force_eV_per_A": 0.018}, "notes_on_the_results": {"warnings": ["BiTaO₄'s bare levels, and so the dipole, are those of its partly filled plane, and may be far from a real surface's. So may the line-up, where the crystals hardly bond."]}, "run_times": ["structure search with the learned potential PET-MAD and D3 (192 atoms): 808 s on 16 vCPUs (AMD EPYC).", "r²SCAN+rVV10 potentials and edges of a bulk crystal in our DFT code, 2 runs (12 to 24 atoms): 6 to 9 s each on 16 vCPUs (AMD EPYC, Intel Xeon).", "HSE06 band edges of a bulk crystal in our DFT code (24 atoms): 16 s on 60 vCPUs (AMD EPYC).", "HSE06 band edges of a bulk crystal in our DFT code (12 atoms): 13 s on 16 vCPUs (AMD EPYC).", "r²SCAN+rVV10 relaxation of a slab in our DFT code, 7 runs (96 to 192 atoms): 78 to 661 s each on 16 vCPUs (AMD EPYC).", "r²SCAN+rVV10 single point of a slab in our DFT code, 7 runs (96 to 192 atoms): 33 to 321 s each on 16 vCPUs (AMD EPYC, Intel Xeon)."]}